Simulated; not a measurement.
{"property": "segregation of a dopant, solute or vacancy to a planar fault", "host": "SiC", "host_structure": "zinc-blende", "fault": "extrinsic stacking fault on (1 1 1)", "guest": "interstitial H, at a charge of +1", "series": ["Interstitials at the extrinsic stacking fault on (1 1 1) in zinc-blende SiC"], "definition": "A segregation energy is that of the cell with the guest at a site, less that with it at the reference, 10.4 Å from the fault's middle. A negative one means that the fault binds the guest. The cell has a uniform background of opposite charge, and no free carriers. The record is for this charge alone, which needn't be the stable one. The fault is polar: in r²SCAN an electron's potential energy steps by +0.253 eV across it, as the height rises towards the cation face. So a positive guest lies 0.253 eV higher anywhere below the fault, until free carriers screen the step. Its energies are shifted to count from the crystal on the other side, with the repeated cell's own field taken out. Every method takes r²SCAN's step, so they agree more than they otherwise would.", "method": "r²SCAN, with plane waves and PAW, in a fixed periodic cell of 240 sites, in which the faults lie 25 Å apart and the guest 10.7 Å from its images. The learned potential PET-MAD, which knows no charge, relaxed 37 starts, in the empty spheres and bonds near the fault and far from it. r²SCAN relaxed every atom from 17 starts, among them the potential's lowest forms, shaken and without symmetry. The plane waves faded out smoothly about a cutoff of 510 eV, with Gaussian smearing of 0.01 eV, and energies are taken to zero width. The k-mesh was 2×2×1, shifted off Γ. The DFT code's search for lower electronic states ran on each final structure, and included magnetic ones. HSE06 and PBEsol repeated the main sites as single points on r²SCAN's structures, at 480 and 480 eV. The structures were scaled by 1.000 for PBEsol, which brings the pure host to that functional's own volume. There is no spin–orbit coupling, and no vibration or temperature. Neighbours are listed out to 2.30 Å, or to 1.22 times the nearest one's distance if that is more.", "known_errors": "No segregation energy has been checked against a measurement. Wider or longer cells moved ten guests' energies by 0.003 eV (3%) on average, and at most by 0.019. A search with about three times the starts, and harder shakes, changed one of 32 cases drawn at random by over 0.01 eV: an interstitial H, by 0.08. None of those guests had a lone pair.", "segregation_energy_on_the_lowest_site_found_near_the_fault's_middle_eV": {"r2SCAN": 0.038, "HSE06": 0.04, "PBEsol": 0.033}, "agreement": "The methods agree on the sign. They span 0.007, or 19% of their mean size.", "sites": [{"height_ang": 0.3, "segregation_energy_eV": {"r2SCAN": 0.115, "HSE06": 0.115, "PBEsol": 0.119}, "r2SCAN": {"neighbours_ang": "1 C at 1.112, 1 Si at 1.751, 1 C at 2.052, 2 Si at 2.095", "bader_charge_e": 0.04, "gap_on_a_mesh_that_misses_the_band_edges_eV": 2.28}}, {"height_ang": -1.7, "segregation_energy_eV": {"r2SCAN": 0.164}, "r2SCAN": {"neighbours_ang": "1 C at 1.109, 2 Si at 1.866, 2 C at 2.165, 1 Si at 2.192", "bader_charge_e": 0.09, "gap_on_a_mesh_that_misses_the_band_edges_eV": 2.24}}, {"height_ang": -3.16, "segregation_energy_eV": {"r2SCAN": 0.392}, "r2SCAN": {"neighbours_ang": "1 C at 1.109, 2 Si at 1.764, 2 C at 2.232", "bader_charge_e": -0.07, "gap_on_a_mesh_that_misses_the_band_edges_eV": 2.09}}, {"height_ang": 3.34, "segregation_energy_eV": {"r2SCAN": 0.038, "HSE06": 0.04, "PBEsol": 0.033}, "r2SCAN": {"neighbours_ang": "1 C at 1.109, 2 Si at 1.867, 2 C at 2.165, 1 Si at 2.191", "bader_charge_e": 0.09, "gap_on_a_mesh_that_misses_the_band_edges_eV": 2.28}}, {"height_ang": -4.71, "segregation_energy_eV": {"r2SCAN": 0.25}, "r2SCAN": {"neighbours_ang": "1 C at 1.110, 1 Si at 1.771, 1 C at 2.068, 2 Si at 2.078", "bader_charge_e": 0.08, "gap_on_a_mesh_that_misses_the_band_edges_eV": 2.05}}, {"height_ang": 10.38, "role": "the reference", "stands_at_eV": 0.0, "r2SCAN": {"neighbours_ang": "1 C at 1.111, 1 Si at 1.753, 1 C at 2.061, 2 Si at 2.085", "bader_charge_e": 0.05, "gap_on_a_mesh_that_misses_the_band_edges_eV": 2.02}}, {"height_ang": -10.51, "segregation_energy_eV": {"r2SCAN": 0.253}, "r2SCAN": {"neighbours_ang": "1 C at 1.110, 1 Si at 1.798, 1 Si at 2.045, 1 Si at 2.062, 1 C at 2.090", "bader_charge_e": 0.1, "gap_on_a_mesh_that_misses_the_band_edges_eV": 1.94}}, {"height_ang": -12.27, "segregation_energy_eV": {"r2SCAN": 0.253}, "r2SCAN": {"neighbours_ang": "1 C at 1.111, 1 Si at 1.754, 1 C at 2.061, 2 Si at 2.085", "bader_charge_e": 0.05, "gap_on_a_mesh_that_misses_the_band_edges_eV": 1.95}}], "clean_fault_r2SCAN": {"energy_mJ_per_m2": -1.5, "expansion_along_the_normal_ang": 0.015, "volume_for_each_site_ang3": 10.34}, "perfect_crystal_r2SCAN": {"space_group": "F-43m (216)", "unstrained_cell_to_which_the_indices_refer": {"a_ang": 4.356, "b_ang": 4.356, "c_ang": 4.356, "alpha": 90.0, "beta": 90.0, "gamma": 90.0}, "bulk_modulus_at_fixed_shape_and_sites_GPa": 227, "unstrained_gap_eV": 1.72}, "structures_r2SCAN": {"about": "The atoms are those nearest the guest, in Å from it, with z along the fault's normal.", "cell_ang": [[9.241, -5.336, 0.0], [0.0, 10.671, 0.0], [0.0, 0.0, 25.167]], "at_a_height_of_3.34_ang": ["H 0.000 0.000 0.000", "C -0.959 -0.550 0.080", "Si 0.620 -1.565 0.803", "Si -1.047 1.323 0.802", "C 2.080 -0.581 0.132", "C 0.534 2.096 0.132", "Si -1.014 -0.583 -1.853", "Si 2.094 1.212 0.767", "Si 2.088 -0.576 -1.777", "Si 0.543 2.101 -1.777", "C 0.544 -1.466 -2.406", "C -1.000 1.208 -2.406", "Si -2.546 -1.467 0.780", "C 0.550 -1.467 2.651", "C -0.998 1.214 2.651", "C 0.553 -3.272 0.121", "C -2.560 2.119 0.121", "Si 0.554 0.323 3.275", "C 2.083 1.206 -2.394"], "at_the_reference": ["H 0.000 0.000 0.000", "C -0.768 -0.442 0.670", "Si -0.876 -0.505 -1.432", "C 0.702 0.406 -1.894", "Si 0.777 -1.413 1.322", "Si -0.836 1.381 1.322", "C 2.257 -0.477 0.632", "C 0.714 2.195 0.632", "Si 2.262 -0.487 -1.266", "Si 0.708 2.204 -1.266", "Si 2.264 1.308 1.267", "Si -2.381 -1.374 1.243", "C -0.831 -2.277 -1.903", "C -2.388 0.420 -1.903", "C 0.723 -3.147 0.631", "C -2.365 2.201 0.631", "Si 0.725 -3.148 -1.261", "Si -2.364 2.203 -1.261"]}, "run_times": ["r²SCAN relaxation of the perfect crystal, in the DFT code (2 atoms): 8 s on 8 vCPUs (AMD EPYC).", "r²SCAN relaxation of a fault, with single points of it and of the perfect crystal, in the DFT code, 2 runs (20 to 38 atoms): 52 to 78 s each on 16 vCPUs (AMD EPYC, Intel Xeon 6975P-C).", "a search of a guest's sites and forms on the learned potential PET-MAD (240 atoms): 282 s on 16 vCPUs (AMD EPYC).", "r²SCAN runs of the wide cell without a guest, in the DFT code, 2 runs (240 atoms): 14 to 117 s each on 16 vCPUs (AMD EPYC, AMD EPYC 9755).", "r²SCAN relaxation and single point of a guest at one site, in the DFT code, 17 runs (241 atoms): 157 to 451 s each on 16 vCPUs (AMD EPYC, Intel Xeon).", "HSE06 single points on r²SCAN's structures, in the DFT code (241 atoms): 1,328 s on 32 vCPUs (Intel Xeon).", "PBEsol search for the perfect crystal's volume, in the DFT code (2 atoms): 3 s on 8 vCPUs (AMD EPYC).", "PBEsol single points on r²SCAN's structures, in the DFT code, 3 runs (241 atoms): 68 to 200 s each on 16 vCPUs (AMD EPYC, Intel Xeon)."]}